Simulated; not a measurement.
{"material": "Pnma YF₃(010) on P4₂/nmc ZrO₂(100)", "family": "junctions of semiconductors and insulators", "design": {"substrate": "ZrO2 P4_2/nmc", "film": "YF3", "fit": 1}, "method": "One abrupt interface between two stoichiometric slabs in vacuum, at 0 K, with the film strained to the substrate. Indices are on the axes of each space group's standard setting. Each crystal was relaxed beforehand in r²SCAN+rVV10 in VASP. The learned potential PET-MAD ranked its faces and endings, and with D3 chose the arrangement, and but for magnetic metals and some other magnets set the film's thinning and inner displacements and each slab's far face, which DFT holds as they are. r²SCAN+rVV10 in our DFT code (PAW, 480 eV, dipole correction) relaxed up to 6 Å on each side of the interface, and the same atoms of each slab alone, for up to three pairs of endings. The values are those of the pair with the highest work of separation less the cost of its two cuts, which is the potential's less what the bare slabs gain in DFT. Band edges are those of the unstrained bulk crystals in HSE06, plus any spin–orbit shift from r²SCAN in VASP, lined up by the atoms' potentials in each slab's middle, and followed to the interface along any field there.", "check_against_measurements": {"summary": "The valence offsets were compared with published measurements on 103 pairs, whatever face was measured, and the conduction offsets on 40, many of them derived from measured gaps. They were 0.91 and 0.93 eV off (root mean square). Half of the valence offsets were within 0.38 eV, but 19 missed by over 1 eV, and the worst by 3.9 eV. Sorted afterwards, those with a face that is said to be made neutral by a partly filled plane, or with a warning of a field, did no better than predicting no change, and those with a gap of over 6 eV were about 1.2 eV off. The work and the dipole are unchecked. About a fifth of the library was added after this comparison: most of its magnets, ordered alloys and semimetals, every crystal of over 24 atoms, and those with Pr, Nd or a noble gas.", "properties": {"valence offset": {"bar": "missed, with a mean error in a change of 0.92 eV, against a bar of 0.35 and 1.76 for predicting no change", "least_change_taken_as_resolved": "0.95 eV"}, "conduction offset": {"bar": "missed, with a mean error in a change of 0.70 eV, against a bar of 0.35 and 1.42 for predicting no change", "least_change_taken_as_resolved": "0.95 eV"}}}, "warnings": ["Nothing tests how far the two crystals would react in time, or whether this interface could be grown. Other faces, endings or oxygen contents can give very different values."], "substrate": {"formula": "ZrO2", "space_group": "P4_2/nmc", "lattice_lengths_A": [3.596, 3.596, 5.201], "face": "(100)", "cells_in_the_ending": 1, "outer_planes_before_relaxing": "ZrO₂, ZrO₂ at 1.8 Å", "on_the_relaxed_bare_face": "each element's outermost atom lies at a depth of 0.0 Å for O and 0.3 Å for Zr", "hse06_gap_eV": 5.69, "r2scan_rvv10_gap_without_spin_orbit_coupling_eV": 4.58, "spin_orbit_coupling_included": true, "bare_ionisation_energy_eV": 7.11, "bare_electron_affinity_eV": 1.42}, "film": {"formula": "YF3", "space_group": "Pnma", "lattice_lengths_A": [6.37, 6.835, 4.34], "face": "(010)", "cells_in_the_ending": 1, "outer_planes_before_relaxing": "F₂, Y₂F₂ at 1.3 Å, F₂ at 2.6 Å", "on_the_relaxed_bare_face": "each element's outermost atom lies at a depth of 0.0 Å for F and 1.3 Å for Y", "note": "The lattice lengths are the unstrained crystal's, and the bare levels the strained film's.", "hse06_gap_eV": 10.31, "r2scan_rvv10_gap_without_spin_orbit_coupling_eV": 8.72, "spin_orbit_coupling_included": true, "bare_ionisation_energy_eV": 10.81, "bare_electron_affinity_eV": 0.49}, "fit": "2 cells of YF₃(010) on 3 of ZrO₂(100), with [100] along [011], in 56.1 Å² and 195 atoms; the film is strained by +2.6% and −1.1% in the plane and −0.1% along its normal", "values": {"valence_offset_eV": -2.22, "conduction_offset_eV": 2.41, "work_of_separation_J_per_m2": 1.26, "shortest_distance_across_A": 2.06, "interface_dipole_eV": 1.48, "alignment": "straddling (type I), with the lower conduction edge in ZrO₂ and the higher valence edge in ZrO₂"}, "standard_errors": {}, "definitions": {"valence_offset_eV": "The film's valence edge less the substrate's.", "conduction_offset_eV": "The film's conduction edge less the substrate's.", "work_of_separation_J_per_m2": "The energy to part the interface into two relaxed slabs, with the film still strained.", "shortest_distance_across_A": "The shortest distance between an atom of the substrate and one of the film.", "interface_dipole_eV": "How far joining raises the film's levels against the substrate's, from where a common vacuum level puts them."}, "search": ["the learned potential PET-MAD, with D3's dispersion, relaxed 32 placings, and has a work of separation of 1.27 J/m² for this one", "ZrO₂ ends, before relaxing and in one cell of its face, in ZrO₂, ZrO₂ at 1.8 Å", "YF₃ ends, before relaxing and in one cell of its face, in F₂, Y₂F₂ at 1.3 Å, F₂ at 2.6 Å"], "other_endings": [], "bonding": "shortest distance across 2.06 Å (F–Zr, the film's atom first); contacts within 1.17 times their covalent radii and 0.7 Å of both atoms' shortest: F–Zr 7.1 per nm² at 2.06–2.45 Å, Y–O 7.1 per nm² at 2.43–2.64 Å", "structure": {"cell_A": [[3.596, 5.201, 0.0], [-7.192, 5.201, 0.0], [0.0, 0.0, 53.76]], "symbols": "Zr O O Zr O O Zr O O Zr O O Zr O O Zr O O Zr O O Zr O O Zr O O Zr O O Zr O O Zr O O Zr O O Zr O O Zr O O Zr O O Zr O O Zr O O Zr O O Zr O O Zr O O Zr O O Zr O O Zr O O Zr O O Zr O O Zr O O Zr O O Zr O O Zr O O Zr O O Zr O O Zr O O F F Y Y F F F F F F Y Y F F F F F F Y Y F F F F F F Y Y F F F F F F Y Y F F F F F F Y Y F F F F F F Y Y F F F F F F Y Y F F F F F F Y Y F F F F F F Y Y F F F F F F Y Y F F F F F F Y Y F F F F", "substrate_atoms": 99, "positions_from_the_learned_potential_A": [[-3.6, 7.31, 7.62], [-1.8, 6.18, 7.28], [-1.8, 8.63, 7.33], [-1.8, 4.76, 8.88], [-3.59, 5.95, 9.14], [-3.6, 8.59, 9.17], [-3.59, 7.75, 11.1], [-1.8, 6.8, 11.1], [-5.4, 4.19, 10.95], [-1.8, 5.2, 12.79], [-3.6, 6.24, 12.79], [-3.6, 8.84, 12.79], [-3.6, 7.8, 14.59], [-1.8, 6.76, 14.59], [-5.39, 4.16, 14.59], [-1.8, 5.2, 16.38], [-3.6, 6.24, 16.38], [-3.6, 8.84, 16.38], [-3.6, 7.8, 18.18], [-1.8, 6.76, 18.18], [-5.39, 4.16, 18.18], [-1.8, 5.2, 19.98], [-3.6, 6.24, 19.98], [-3.6, 8.84, 19.98], [-3.58, 7.74, 21.67], [-1.78, 6.78, 21.76], [-5.31, 4.21, 21.82], [-1.82, 4.91, 23.79], [-3.71, 6.05, 23.55], [-3.45, 8.72, 23.53], [-3.63, 7.48, 25.08], [-1.87, 6.42, 25.24], [-1.73, 8.84, 25.62], [-0.0, 2.11, 7.62], [-5.39, 6.18, 7.28], [1.8, 3.43, 7.33], [-5.39, 4.76, 8.88], [0.0, 0.75, 9.14], [-0.0, 3.39, 9.17], [0.0, 2.55, 11.1], [-5.39, 6.8, 11.1], [1.8, 4.19, 10.95], [-5.39, 5.2, 12.79], [0.0, 1.04, 12.79], [0.0, 3.64, 12.79], [0.0, 2.6, 14.59], [-5.39, 6.76, 14.59], [1.8, 4.16, 14.59], [-5.39, 5.2, 16.38], [0.0, 1.04, 16.38], [0.0, 3.64, 16.38], [0.0, 2.6, 18.18], [-5.39, 6.76, 18.18], [1.8, 4.16, 18.18], [-5.39, 5.2, 19.98], [0.0, 1.04, 19.98], [0.0, 3.64, 19.98], [0.01, 2.54, 21.68], [-5.4, 6.83, 21.59], [1.81, 4.17, 21.81], [-5.37, 4.85, 23.92], [0.1, 0.89, 23.62], [-0.18, 3.51, 23.5], [0.04, 2.37, 25.14], [-5.4, 6.4, 25.6], [1.78, 3.66, 25.15], [-0.0, 7.31, 7.62], [1.8, 6.18, 7.28], [-1.8, 3.43, 7.33], [1.8, 4.76, 8.88], [0.0, 5.95, 9.14], [-3.6, 3.39, 9.17], [0.0, 7.75, 11.1], [-1.8, 1.6, 11.1], [-1.8, 4.19, 10.95], [1.8, 5.2, 12.79], [0.0, 6.24, 12.79], [-3.6, 3.64, 12.79], [-3.6, 2.6, 14.59], [-1.8, 1.56, 14.59], [-1.8, 4.16, 14.59], [1.8, 5.2, 16.38], [0.0, 6.24, 16.38], [-3.6, 3.64, 16.38], [-3.6, 2.6, 18.18], [-1.8, 1.56, 18.18], [-1.8, 4.16, 18.18], [1.8, 5.2, 19.98], [0.0, 6.24, 19.98], [-3.6, 3.64, 19.98], [-3.6, 2.6, 21.71], [-1.8, 1.56, 21.78], [-1.91, 4.19, 21.77], [1.85, 5.03, 23.69], [0.04, 6.04, 23.67], [-3.59, 3.45, 23.67], [0.01, 7.39, 25.27], [1.9, 6.4, 25.49], [-1.8, 3.75, 25.54], [-1.32, 7.93, 46.47], [-2.35, 4.81, 46.48], [-1.07, 6.09, 45.21], [-4.14, 4.4, 45.22], [-6.34, 4.82, 45.3], [-3.55, 6.68, 45.25], [-2.33, 4.7, 43.89], [-1.36, 7.92, 43.89], [-3.81, 8.36, 43.07], [-4.73, 5.1, 43.07], [-5.1, 6.98, 41.78], [-1.93, 8.59, 41.78], [-3.3, 2.99, 41.76], [-2.66, 6.41, 41.77], [-4.69, 5.11, 40.49], [-3.82, 8.38, 40.49], [-1.41, 7.94, 39.64], [-2.29, 4.67, 39.63], [-0.99, 6.07, 38.36], [-4.18, 4.46, 38.36], [-6.4, 4.87, 38.36], [-3.44, 6.63, 38.36], [-2.29, 4.67, 37.08], [-1.41, 7.94, 37.08], [-3.82, 8.38, 36.22], [-4.69, 5.11, 36.22], [-5.12, 6.98, 34.95], [-1.93, 8.59, 34.95], [-3.3, 2.98, 34.94], [-2.66, 6.42, 34.95], [-4.69, 5.11, 33.67], [-3.82, 8.38, 33.67], [-1.41, 7.94, 32.81], [-2.29, 4.67, 32.81], [-0.99, 6.06, 31.47], [-4.17, 4.47, 31.58], [-6.38, 4.8, 31.64], [-3.43, 6.64, 31.59], [-2.4, 4.78, 30.12], [-1.16, 7.97, 30.16], [-3.67, 8.16, 29.51], [-4.96, 5.2, 29.6], [-5.25, 6.94, 28.21], [-1.85, 8.71, 28.12], [-3.24, 2.64, 27.49], [-1.97, 6.59, 28.04], [-3.87, 5.09, 27.47], [-3.72, 8.01, 27.08], [2.28, 5.33, 46.47], [1.24, 2.21, 46.48], [-4.66, 8.69, 45.21], [-0.54, 1.8, 45.22], [-2.74, 2.22, 45.3], [0.05, 4.08, 45.25], [1.26, 2.1, 43.89], [2.24, 5.32, 43.89], [-0.21, 5.76, 43.07], [-1.14, 2.5, 43.07], [-1.51, 4.38, 41.78], [1.66, 5.99, 41.78], [-6.9, 5.59, 41.76], [0.94, 3.81, 41.77], [-1.1, 2.51, 40.49], [-0.22, 5.78, 40.49], [2.19, 5.34, 39.64], [1.31, 2.07, 39.63], [-4.58, 8.67, 38.36], [-0.58, 1.86, 38.36], [-2.81, 2.27, 38.36], [0.15, 4.03, 38.36], [1.31, 2.07, 37.08], [2.19, 5.34, 37.08], [-0.22, 5.78, 36.22], [-1.1, 2.5, 36.22], [-1.52, 4.38, 34.95], [1.67, 5.99, 34.95], [-6.89, 5.58, 34.94], [0.94, 3.82, 34.95], [-1.1, 2.51, 33.67], [-0.22, 5.78, 33.67], [2.19, 5.34, 32.81], [1.31, 2.07, 32.81], [-4.56, 8.67, 31.54], [-0.63, 1.91, 31.56], [-2.81, 2.24, 31.6], [0.12, 4.07, 31.55], [1.18, 2.16, 30.24], [2.4, 5.39, 30.21], [-0.08, 5.6, 29.36], [-1.38, 2.58, 29.35], [-1.66, 4.47, 27.86], [1.75, 5.95, 28.06], [-6.82, 5.3, 27.87], [1.49, 3.86, 28.22], [-0.2, 2.44, 27.27], [-0.0, 5.4, 26.76]], "relaxed_positions_A": [[-3.6, 7.31, 7.62], [-1.8, 6.18, 7.28], [-1.8, 8.63, 7.33], [-1.8, 4.76, 8.88], [-3.59, 5.95, 9.14], [-3.6, 8.59, 9.17], [-3.59, 7.75, 11.1], [-1.8, 6.8, 11.1], [-5.4, 4.19, 10.95], [-1.8, 5.2, 12.79], [-3.6, 6.24, 12.79], [-3.6, 8.84, 12.79], [-3.6, 7.8, 14.59], [-1.8, 6.76, 14.59], [-5.39, 4.16, 14.59], [-1.8, 5.2, 16.38], [-3.6, 6.24, 16.38], [-3.6, 8.84, 16.38], [-3.6, 7.8, 18.18], [-1.8, 6.76, 18.18], [-5.39, 4.16, 18.18], [-1.8, 5.2, 19.98], [-3.6, 6.24, 19.98], [-3.6, 8.84, 19.98], [-3.59, 7.74, 21.68], [-1.79, 6.78, 21.76], [-5.3, 4.21, 21.83], [-1.82, 4.91, 23.79], [-3.72, 6.07, 23.54], [-3.45, 8.73, 23.54], [-3.64, 7.48, 25.08], [-1.88, 6.41, 25.24], [-1.72, 8.83, 25.63], [-0.0, 2.11, 7.62], [-5.39, 6.18, 7.28], [1.8, 3.43, 7.33], [-5.39, 4.76, 8.88], [0.0, 0.75, 9.14], [-0.0, 3.39, 9.17], [0.0, 2.55, 11.1], [-5.39, 6.8, 11.1], [1.8, 4.19, 10.95], [-5.39, 5.2, 12.79], [0.0, 1.04, 12.79], [0.0, 3.64, 12.79], [0.0, 2.6, 14.59], [-5.39, 6.76, 14.59], [1.8, 4.16, 14.59], [-5.39, 5.2, 16.38], [0.0, 1.04, 16.38], [0.0, 3.64, 16.38], [0.0, 2.6, 18.18], [-5.39, 6.76, 18.18], [1.8, 4.16, 18.18], [-5.39, 5.2, 19.98], [0.0, 1.04, 19.98], [0.0, 3.64, 19.98], [0.0, 2.54, 21.69], [-5.4, 6.83, 21.59], [1.82, 4.16, 21.82], [-5.36, 4.85, 23.93], [0.11, 0.91, 23.61], [-0.17, 3.53, 23.51], [0.04, 2.36, 25.14], [-5.4, 6.4, 25.61], [1.78, 3.65, 25.15], [-0.0, 7.31, 7.62], [1.8, 6.18, 7.28], [-1.8, 3.43, 7.33], [1.8, 4.76, 8.88], [0.0, 5.95, 9.14], [-3.6, 3.39, 9.17], [0.0, 7.75, 11.1], [-1.8, 1.6, 11.1], [-1.8, 4.19, 10.95], [1.8, 5.2, 12.79], [0.0, 6.24, 12.79], [-3.6, 3.64, 12.79], [-3.6, 2.6, 14.59], [-1.8, 1.56, 14.59], [-1.8, 4.16, 14.59], [1.8, 5.2, 16.38], [0.0, 6.24, 16.38], [-3.6, 3.64, 16.38], [-3.6, 2.6, 18.18], [-1.8, 1.56, 18.18], [-1.8, 4.16, 18.18], [1.8, 5.2, 19.98], [0.0, 6.24, 19.98], [-3.6, 3.64, 19.98], [-3.6, 2.6, 21.72], [-1.8, 1.56, 21.77], [-1.9, 4.19, 21.78], [1.85, 5.03, 23.7], [0.04, 6.05, 23.67], [-3.59, 3.46, 23.68], [0.01, 7.38, 25.28], [1.91, 6.39, 25.49], [-1.8, 3.75, 25.54], [-1.32, 7.93, 46.44], [-2.35, 4.81, 46.45], [-1.07, 6.09, 45.18], [-4.14, 4.4, 45.19], [-6.34, 4.82, 45.27], [-3.55, 6.69, 45.22], [-2.33, 4.7, 43.86], [-1.36, 7.92, 43.86], [-3.81, 8.36, 43.04], [-4.73, 5.1, 43.04], [-5.1, 6.98, 41.75], [-1.93, 8.59, 41.75], [-3.3, 2.99, 41.73], [-2.66, 6.41, 41.74], [-4.7, 5.11, 40.46], [-3.82, 8.38, 40.46], [-1.41, 7.95, 39.61], [-2.29, 4.67, 39.6], [-0.99, 6.07, 38.33], [-4.18, 4.46, 38.33], [-6.4, 4.87, 38.33], [-3.45, 6.63, 38.33], [-2.29, 4.67, 37.05], [-1.41, 7.94, 37.05], [-3.82, 8.38, 36.19], [-4.69, 5.11, 36.19], [-5.12, 6.98, 34.92], [-1.93, 8.59, 34.92], [-3.3, 2.98, 34.91], [-2.66, 6.42, 34.92], [-4.7, 5.11, 33.64], [-3.82, 8.38, 33.64], [-1.41, 7.95, 32.78], [-2.29, 4.67, 32.78], [-1.0, 6.06, 31.45], [-4.17, 4.46, 31.56], [-6.38, 4.79, 31.63], [-3.44, 6.64, 31.58], [-2.4, 4.79, 30.11], [-1.15, 7.97, 30.14], [-3.67, 8.15, 29.5], [-4.96, 5.2, 29.58], [-5.24, 6.94, 28.19], [-1.85, 8.72, 28.11], [-3.24, 2.64, 27.49], [-1.96, 6.59, 28.03], [-3.86, 5.09, 27.47], [-3.72, 8.01, 27.07], [2.28, 5.33, 46.44], [1.24, 2.21, 46.45], [-4.66, 8.69, 45.18], [-0.54, 1.8, 45.19], [-2.74, 2.22, 45.27], [0.05, 4.08, 45.22], [1.26, 2.1, 43.86], [2.23, 5.32, 43.86], [-0.21, 5.76, 43.04], [-1.14, 2.5, 43.04], [-1.51, 4.38, 41.75], [1.66, 5.99, 41.75], [-6.9, 5.59, 41.73], [0.94, 3.81, 41.74], [-1.1, 2.51, 40.46], [-0.22, 5.78, 40.46], [2.19, 5.34, 39.61], [1.31, 2.07, 39.6], [-4.58, 8.67, 38.33], [-0.58, 1.86, 38.33], [-2.81, 2.27, 38.33], [0.15, 4.03, 38.33], [1.31, 2.07, 37.05], [2.18, 5.34, 37.05], [-0.22, 5.78, 36.19], [-1.1, 2.5, 36.19], [-1.52, 4.38, 34.92], [1.67, 5.99, 34.92], [-6.89, 5.58, 34.91], [0.94, 3.82, 34.92], [-1.1, 2.51, 33.64], [-0.22, 5.78, 33.64], [2.19, 5.34, 32.78], [1.31, 2.07, 32.78], [-4.57, 8.67, 31.52], [-0.63, 1.91, 31.53], [-2.8, 2.23, 31.58], [0.11, 4.07, 31.54], [1.17, 2.17, 30.22], [2.4, 5.38, 30.19], [-0.08, 5.59, 29.36], [-1.38, 2.58, 29.34], [-1.66, 4.47, 27.86], [1.75, 5.95, 28.05], [-6.83, 5.3, 27.87], [1.5, 3.86, 28.2], [-0.19, 2.44, 27.27], [-0.01, 5.42, 26.75]], "largest_force_eV_per_A": 0.044}, "run_times": ["structure search with the learned potential PET-MAD and D3 (195 atoms): 366 s on 16 vCPUs (AMD EPYC).", "r²SCAN+rVV10 potentials and edges of a bulk crystal in our DFT code, 2 runs (6 to 16 atoms): 4 to 5 s each on 16 vCPUs (AMD EPYC).", "HSE06 band edges of a bulk crystal in our DFT code, 2 runs (6 to 16 atoms): 6 to 9 s each on 16 vCPUs (AMD EPYC, Intel Xeon).", "r²SCAN+rVV10 relaxation of a slab in our DFT code, 3 runs (96 to 195 atoms): 67 to 292 s each on 16 vCPUs (AMD EPYC).", "r²SCAN+rVV10 single point of a slab in our DFT code, 3 runs (96 to 195 atoms): 54 to 267 s each on 16 vCPUs (AMD EPYC)."]}